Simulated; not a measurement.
{"material": "Pnma LaYO₃(100) on Ia-3 Mg₃P₂(110)", "family": "junctions of semiconductors and insulators", "design": {"substrate": "Mg3P2", "film": "LaYO3", "fit": 1}, "method": "One abrupt interface between two stoichiometric slabs in vacuum, at 0 K, with the film strained to the substrate. Indices are on the axes of each space group's standard setting. Each crystal was relaxed beforehand in r²SCAN+rVV10 in VASP. The learned potential PET-MAD ranked its faces and endings, and with D3 chose the arrangement, and but for magnetic metals and some other magnets set the film's thinning and inner displacements and each slab's far face, which DFT holds as they are. r²SCAN+rVV10 in our DFT code (PAW, 480 eV, dipole correction) relaxed up to 6 Å on each side of the interface, and the same atoms of each slab alone, for up to three pairs of endings. The values are those of the pair with the highest work of separation less the cost of its two cuts, which is the potential's less what the bare slabs gain in DFT. Band edges are those of the unstrained bulk crystals in HSE06, plus any spin–orbit shift from r²SCAN in VASP, lined up by the atoms' potentials in each slab's middle, and followed to the interface along any field there.", "check_against_measurements": {"summary": "The valence offsets were compared with published measurements on 103 pairs, whatever face was measured, and the conduction offsets on 40, many of them derived from measured gaps. They were 0.91 and 0.93 eV off (root mean square). Half of the valence offsets were within 0.38 eV, but 19 missed by over 1 eV, and the worst by 3.9 eV. Sorted afterwards, those with a face that is said to be made neutral by a partly filled plane, or with a warning of a field, did no better than predicting no change, and those with a gap of over 6 eV were about 1.2 eV off. The work and the dipole are unchecked. About a fifth of the library was added after this comparison: most of its magnets, ordered alloys and semimetals, every crystal of over 24 atoms, and those with Pr, Nd or a noble gas.", "properties": {"valence offset": {"bar": "missed, with a mean error in a change of 0.92 eV, against a bar of 0.35 and 1.76 for predicting no change", "least_change_taken_as_resolved": "0.95 eV"}, "conduction offset": {"bar": "missed, with a mean error in a change of 0.70 eV, against a bar of 0.35 and 1.42 for predicting no change", "least_change_taken_as_resolved": "0.95 eV"}}}, "warnings": ["Only those faces of Mg₃P₂ that have small cells were tried, so it may have one of lower energy.", "Nothing tests how far the two crystals would react in time, or whether this interface could be grown. Other faces, endings or oxygen contents can give very different values."], "substrate": {"formula": "Mg3P2", "space_group": "Ia-3", "lattice_lengths_A": [11.969, 11.969, 11.969], "face": "(110)", "cells_in_the_ending": 1, "outer_planes_before_relaxing": "Mg₄P₃, Mg₂P at 0.4 Å, Mg₃P₃ at 2.2 Å, Mg₃P at 2.5 Å", "on_the_relaxed_bare_face": "each element's outermost atom lies at a depth of 0.0 Å for P and 0.3 Å for Mg", "hse06_gap_eV": 2.23, "r2scan_rvv10_gap_without_spin_orbit_coupling_eV": 1.91, "spin_orbit_coupling_included": false, "bare_ionisation_energy_eV": 5.54, "bare_electron_affinity_eV": 3.31}, "film": {"formula": "LaYO3", "space_group": "Pnma", "lattice_lengths_A": [6.075, 8.487, 5.868], "face": "(100)", "cells_in_the_ending": 1, "outer_planes_before_relaxing": "O₂, LaO at 0.8 Å, Y₂ at 1.2 Å, LaO at 1.5 Å", "on_the_relaxed_bare_face": "each element's outermost atom lies at a depth of 0.0 Å for O, 0.7 Å for La and 0.8 Å for Y", "note": "The lattice lengths are the unstrained crystal's, and the bare levels the strained film's.", "hse06_gap_eV": 6.36, "r2scan_rvv10_gap_without_spin_orbit_coupling_eV": 4.99, "spin_orbit_coupling_included": true, "bare_ionisation_energy_eV": 6.52, "bare_electron_affinity_eV": 0.17}, "fit": "2 cells of LaYO₃(100) on 1 of Mg₃P₂(110), with [01-1] along [1-1-1], in 101.3 Å² and 220 atoms; the film is strained by +2.0% and −0.3% in the plane and −0.7% along its normal", "values": {"valence_offset_eV": -1.94, "conduction_offset_eV": 2.18, "work_of_separation_J_per_m2": 1.68, "shortest_distance_across_A": 1.92, "interface_dipole_eV": -0.95, "alignment": "straddling (type I), with the lower conduction edge in Mg₃P₂ and the higher valence edge in Mg₃P₂"}, "standard_errors": {}, "definitions": {"valence_offset_eV": "The film's valence edge less the substrate's.", "conduction_offset_eV": "The film's conduction edge less the substrate's.", "work_of_separation_J_per_m2": "The energy to part the interface into two relaxed slabs, with the film still strained.", "shortest_distance_across_A": "The shortest distance between an atom of the substrate and one of the film.", "interface_dipole_eV": "How far joining raises the film's levels against the substrate's, from where a common vacuum level puts them."}, "search": ["the learned potential PET-MAD, with D3's dispersion, relaxed 32 placings of 2 pairs of endings, and has a work of separation of 1.76 J/m² for this one", "Mg₃P₂ ends, before relaxing and in one cell of its face, in Mg₄P₃, Mg₂P at 0.4 Å, Mg₃P₃ at 2.2 Å, Mg₃P at 2.5 Å", "LaYO₃ ends, before relaxing and in one cell of its face, in O₂, LaO at 0.8 Å, Y₂ at 1.2 Å, LaO at 1.5 Å"], "other_endings": ["in the same DFT with Mg₃P₂ ending in Mg₃P₃, Mg₃P at 0.5 Å, Mg₄P₃ at 2.3 Å, Mg₂P at 2.5 Å, which ranks 0.08 J/m² behind: valence offset −1.91 eV, conduction offset +2.21 eV, dipole −0.84 eV and work of separation 1.60 J/m², with a bare ionisation energy of 5.44 eV for Mg₃P₂ and O–Mg nearest across (its joined cell's furthest atom, of O, moved 0.97 Å)"], "bonding": "shortest distance across 1.92 Å (O–Mg, the film's atom first); contacts within 1.17 times their covalent radii and 0.7 Å of both atoms' shortest: O–Mg 5.9 per nm² at 1.92–2.09 Å, La–P 3.9 per nm² at 3.02–3.59 Å, Y–P 2.0 per nm² at 3.27–3.34 Å", "structure": {"cell_A": [[10.365, 0.0, 0.0], [-3.455, 9.772, 0.0], [0.0, 0.0, 51.2]], "symbols": "Mg Mg P Mg P P Mg P Mg Mg P Mg Mg Mg P P Mg Mg Mg P Mg Mg P Mg P P Mg P Mg Mg P Mg Mg Mg P P Mg Mg Mg P Mg Mg P Mg P P Mg P Mg Mg P Mg Mg Mg P P Mg Mg Mg P Mg Mg P Mg P P Mg P Mg Mg P Mg Mg Mg P P Mg Mg Mg P Mg Mg P Mg P P Mg P Mg Mg P Mg Mg Mg P P Mg Mg Mg P O O O La Y Y La O O O O O O La Y Y La O O O O O O La Y Y La O O O O O O La Y Y La O O O O O O La Y Y La O O O O O O La Y Y La O O O O O O La Y Y La O O O O O O La Y Y La O O O O O O La Y Y La O O O O O O La Y Y La O O O O O O La Y Y La O O O O O O La Y Y La O O O", "substrate_atoms": 100, "positions_from_the_learned_potential_A": [[0.94, 4.81, 6.89], [4.31, 2.54, 6.88], [4.99, 0.21, 6.74], [7.43, 6.69, 7.15], [1.79, 2.48, 6.96], [5.17, 7.39, 6.89], [2.83, 7.98, 7.18], [-1.51, 4.7, 7.12], [-0.65, 2.34, 7.42], [2.65, 0.11, 7.47], [1.91, 6.11, 8.79], [5.89, 8.78, 8.86], [5.91, 1.01, 8.93], [4.55, 5.99, 8.89], [5.06, 3.52, 9.1], [-1.92, 8.3, 9.02], [7.56, 3.78, 9.16], [2.45, 3.57, 9.23], [-0.6, 6.09, 9.2], [8.47, 1.34, 9.29], [-0.84, 9.65, 10.92], [2.42, 7.32, 10.98], [5.01, 7.45, 11.01], [-0.61, 2.58, 11.16], [-1.72, 4.9, 11.2], [5.18, 0.01, 11.2], [7.49, 7.2, 11.25], [1.89, 2.33, 11.37], [4.51, 2.47, 11.41], [7.74, 0.1, 11.46], [-1.56, 8.44, 13.1], [7.52, 3.68, 13.16], [4.51, 6.28, 13.16], [-0.61, 6.0, 13.22], [1.89, 6.34, 13.3], [8.8, 1.45, 13.3], [2.4, 3.87, 13.38], [0.97, 8.79, 13.44], [0.97, 0.98, 13.44], [5.02, 3.78, 13.5], [4.42, 9.77, 15.14], [-2.63, 7.52, 15.2], [8.47, 5.0, 15.22], [4.28, 2.16, 15.36], [5.18, 7.33, 15.42], [1.73, 2.44, 15.42], [-0.83, 2.73, 15.47], [1.89, 9.66, 15.62], [2.63, 7.14, 15.64], [5.94, 4.89, 15.69], [8.8, 1.11, 17.33], [2.49, 3.9, 17.39], [-0.97, 5.87, 17.4], [1.06, 1.01, 17.45], [-1.89, 8.32, 17.53], [5.02, 3.43, 17.53], [0.61, 8.66, 17.62], [5.85, 8.37, 17.67], [6.3, 1.2, 17.67], [1.56, 6.22, 17.73], [6.08, 4.79, 19.37], [9.31, 2.41, 19.43], [1.56, 2.56, 19.45], [2.85, 7.46, 19.59], [5.18, -0.0, 19.65], [-1.73, 4.89, 19.65], [4.06, 2.31, 19.7], [5.35, 7.21, 19.85], [-2.4, 7.36, 19.87], [0.83, 4.98, 19.92], [5.32, 3.54, 21.59], [0.6, 8.58, 21.64], [1.07, 1.39, 21.61], [6.29, 1.09, 21.71], [8.8, 1.44, 21.74], [1.88, 6.35, 21.76], [5.86, 8.78, 21.78], [7.85, 3.86, 21.83], [4.39, 5.87, 21.88], [-1.89, 8.68, 21.97], [1.03, 4.88, 23.62], [4.35, 2.64, 23.76], [5.01, 0.12, 23.75], [7.7, 7.1, 23.83], [1.77, 2.43, 23.85], [5.13, 7.4, 23.78], [2.55, 7.6, 23.97], [-1.51, 4.81, 23.87], [9.57, 2.16, 24.08], [-0.97, 9.75, 24.25], [1.82, 6.0, 25.92], [5.81, 8.63, 25.93], [6.04, 0.86, 25.97], [4.52, 5.99, 25.7], [5.07, 3.51, 26.16], [-1.92, 8.31, 26.11], [7.66, 3.8, 25.77], [2.31, 3.47, 26.08], [-0.76, 5.99, 25.98], [8.54, 1.32, 26.24], [0.06, 7.64, 44.46], [0.29, 0.15, 44.46], [7.14, 6.43, 44.02], [9.21, 2.03, 43.79], [5.99, 8.29, 43.62], [-1.08, 5.97, 43.62], [-1.05, 9.5, 43.55], [0.99, 5.06, 43.4], [8.78, 4.02, 42.48], [0.87, 2.29, 42.48], [-0.92, 6.96, 41.75], [6.87, 8.78, 41.74], [6.25, 5.17, 41.09], [0.54, 4.42, 41.0], [4.1, 5.77, 40.69], [7.53, 3.34, 40.69], [7.57, 7.04, 40.34], [1.91, 6.37, 40.42], [-1.3, 4.46, 39.49], [1.16, 2.69, 39.48], [-0.57, 7.58, 38.83], [-3.03, 9.35, 38.81], [7.07, 6.33, 38.0], [9.31, 2.16, 37.93], [5.79, 8.19, 37.64], [-1.11, 5.74, 37.64], [-1.17, 9.33, 37.36], [1.07, 5.16, 37.28], [8.69, 3.91, 36.47], [0.8, 2.15, 36.47], [-0.93, 7.02, 35.8], [6.97, 8.79, 35.8], [6.25, 5.16, 34.99], [0.56, 4.45, 34.91], [4.07, 5.75, 34.62], [7.52, 3.3, 34.63], [7.58, 7.04, 34.34], [1.89, 6.33, 34.27], [-1.3, 4.46, 33.45], [1.16, 2.69, 33.44], [-0.57, 7.58, 32.79], [-3.03, 9.35, 32.78], [7.1, 6.36, 31.9], [9.34, 2.05, 31.7], [5.81, 8.18, 31.65], [-1.1, 5.76, 31.67], [-1.18, 9.4, 31.3], [1.02, 5.08, 31.3], [8.79, 4.02, 30.36], [1.01, 1.92, 30.51], [-0.81, 6.9, 29.62], [6.88, 8.84, 29.69], [6.2, 5.04, 29.1], [0.6, 4.65, 28.96], [4.05, 5.8, 28.66], [7.64, 3.26, 28.69], [7.46, 6.87, 28.57], [1.98, 6.46, 29.05], [8.67, 4.79, 27.3], [1.7, 2.79, 27.78], [6.97, 2.76, 44.46], [3.74, 5.04, 44.46], [3.69, 1.55, 44.02], [2.3, 6.92, 43.79], [2.54, 3.4, 43.62], [5.83, 1.08, 43.62], [5.86, 4.61, 43.55], [7.9, 0.18, 43.4], [1.87, 8.91, 42.48], [4.32, 7.17, 42.48], [5.99, 2.08, 41.75], [3.41, 3.89, 41.74], [2.8, 0.29, 41.09], [3.99, 9.31, 41.0], [0.64, 0.88, 40.69], [0.62, 8.23, 40.69], [4.12, 2.15, 40.34], [8.82, 1.49, 40.42], [2.15, 9.34, 39.49], [4.62, 7.58, 39.48], [6.34, 2.7, 38.83], [3.88, 4.46, 38.81], [3.61, 1.44, 38.0], [2.4, 7.04, 37.93], [2.34, 3.3, 37.64], [5.8, 0.86, 37.64], [5.74, 4.45, 37.36], [7.98, 0.27, 37.28], [1.78, 8.8, 36.47], [4.25, 7.03, 36.47], [5.98, 2.14, 35.8], [3.51, 3.91, 35.8], [2.79, 0.28, 34.99], [4.01, 9.33, 34.91], [0.61, 0.86, 34.62], [0.61, 8.19, 34.63], [4.12, 2.16, 34.34], [8.8, 1.45, 34.27], [2.15, 9.34, 33.45], [4.62, 7.58, 33.44], [6.34, 2.7, 32.79], [3.88, 4.46, 32.78], [3.65, 1.48, 31.9], [2.34, 7.03, 31.68], [2.33, 3.31, 31.67], [5.81, 0.85, 31.69], [5.73, 4.43, 31.37], [7.9, 0.16, 31.35], [1.66, 8.9, 30.4], [4.35, 7.13, 30.34], [6.11, 2.14, 29.82], [3.57, 3.99, 29.87], [2.7, 0.13, 28.99], [4.07, 9.49, 29.0], [0.59, 0.96, 28.52], [0.71, 8.22, 28.48], [4.03, 1.99, 28.71], [8.93, 1.54, 29.25], [5.48, 0.08, 27.67], [5.07, 7.26, 27.23]], "relaxed_positions_A": [[0.94, 4.81, 6.89], [4.31, 2.54, 6.88], [4.99, 0.21, 6.74], [7.43, 6.69, 7.15], [1.79, 2.48, 6.96], [5.17, 7.39, 6.89], [2.83, 7.98, 7.18], [-1.51, 4.7, 7.12], [-0.65, 2.34, 7.42], [2.65, 0.11, 7.47], [1.91, 6.11, 8.79], [5.89, 8.78, 8.86], [5.91, 1.01, 8.93], [4.55, 5.99, 8.89], [5.06, 3.52, 9.1], [-1.92, 8.3, 9.02], [7.56, 3.78, 9.16], [2.45, 3.57, 9.23], [-0.6, 6.09, 9.2], [8.47, 1.34, 9.29], [-0.84, 9.65, 10.92], [2.42, 7.32, 10.98], [5.01, 7.45, 11.01], [-0.61, 2.58, 11.16], [-1.72, 4.9, 11.2], [5.18, 0.01, 11.2], [7.49, 7.2, 11.25], [1.89, 2.33, 11.37], [4.51, 2.47, 11.41], [7.74, 0.1, 11.46], [-1.56, 8.44, 13.1], [7.52, 3.68, 13.16], [4.51, 6.28, 13.16], [-0.61, 6.0, 13.22], [1.89, 6.34, 13.3], [8.8, 1.45, 13.3], [2.4, 3.87, 13.38], [0.97, 8.79, 13.44], [0.97, 0.98, 13.44], [5.02, 3.78, 13.5], [4.42, 9.77, 15.14], [-2.63, 7.52, 15.2], [8.47, 5.0, 15.22], [4.28, 2.16, 15.36], [5.18, 7.33, 15.42], [1.73, 2.44, 15.42], [-0.83, 2.73, 15.47], [1.89, 9.66, 15.62], [2.63, 7.14, 15.64], [5.94, 4.89, 15.69], [8.8, 1.11, 17.33], [2.49, 3.9, 17.39], [-0.97, 5.87, 17.4], [1.06, 1.01, 17.45], [-1.89, 8.32, 17.53], [5.02, 3.43, 17.53], [0.61, 8.66, 17.62], [5.85, 8.37, 17.67], [6.3, 1.2, 17.67], [1.56, 6.22, 17.73], [6.08, 4.79, 19.37], [9.31, 2.41, 19.43], [1.56, 2.56, 19.45], [2.85, 7.46, 19.59], [5.18, 0.0, 19.65], [-1.73, 4.89, 19.65], [4.06, 2.31, 19.7], [5.35, 7.21, 19.85], [-2.4, 7.36, 19.87], [0.83, 4.98, 19.92], [5.32, 3.53, 21.59], [0.59, 8.59, 21.64], [1.08, 1.39, 21.62], [6.3, 1.09, 21.71], [8.8, 1.45, 21.74], [1.88, 6.35, 21.76], [5.86, 8.78, 21.79], [7.85, 3.87, 21.84], [4.4, 5.87, 21.88], [-1.9, 8.67, 21.98], [1.03, 4.87, 23.61], [4.35, 2.64, 23.76], [5.01, 0.12, 23.75], [7.7, 7.09, 23.86], [1.77, 2.42, 23.86], [5.13, 7.39, 23.8], [2.55, 7.61, 23.97], [-1.51, 4.81, 23.88], [9.57, 2.16, 24.1], [-0.98, 9.74, 24.25], [1.83, 6.0, 25.92], [5.82, 8.63, 25.95], [6.04, 0.84, 25.98], [4.52, 5.99, 25.73], [5.07, 3.5, 26.17], [-1.91, 8.31, 26.12], [7.66, 3.8, 25.79], [2.31, 3.47, 26.08], [-0.75, 5.98, 26.01], [8.54, 1.3, 26.25], [0.07, 7.65, 44.48], [0.3, 0.16, 44.48], [7.15, 6.44, 44.04], [9.22, 2.04, 43.81], [6.0, 8.29, 43.64], [-1.07, 5.97, 43.64], [-1.04, 9.5, 43.57], [1.0, 5.07, 43.42], [8.79, 4.02, 42.5], [0.87, 2.29, 42.5], [-0.91, 6.97, 41.77], [6.88, 8.78, 41.76], [6.26, 5.18, 41.11], [0.55, 4.42, 41.02], [4.11, 5.77, 40.71], [7.54, 3.34, 40.71], [7.58, 7.04, 40.36], [1.92, 6.38, 40.44], [-1.29, 4.46, 39.51], [1.17, 2.7, 39.5], [-0.56, 7.59, 38.85], [-3.02, 9.35, 38.83], [7.08, 6.33, 38.02], [9.32, 2.16, 37.95], [5.8, 8.19, 37.66], [-1.11, 5.75, 37.66], [-1.16, 9.34, 37.38], [1.08, 5.16, 37.3], [8.7, 3.91, 36.48], [0.81, 2.15, 36.49], [-0.92, 7.03, 35.82], [6.98, 8.8, 35.82], [6.26, 5.17, 35.0], [0.56, 4.45, 34.93], [4.08, 5.75, 34.64], [7.53, 3.31, 34.65], [7.59, 7.05, 34.36], [1.9, 6.34, 34.28], [-1.29, 4.46, 33.47], [1.17, 2.7, 33.46], [-0.56, 7.59, 32.81], [-3.02, 9.35, 32.8], [7.1, 6.37, 31.91], [9.33, 2.07, 31.72], [5.81, 8.2, 31.67], [-1.1, 5.76, 31.68], [-1.14, 9.39, 31.32], [1.02, 5.09, 31.34], [8.76, 4.04, 30.39], [1.0, 2.0, 30.49], [-0.82, 6.93, 29.67], [6.83, 8.85, 29.67], [6.18, 5.03, 29.11], [0.63, 4.61, 29.0], [4.04, 5.81, 28.68], [7.64, 3.26, 28.71], [7.45, 6.87, 28.58], [1.97, 6.47, 29.08], [8.67, 4.79, 27.32], [1.7, 2.79, 27.77], [6.98, 2.76, 44.48], [3.75, 5.04, 44.48], [3.7, 1.55, 44.04], [2.31, 6.92, 43.81], [2.55, 3.41, 43.64], [5.84, 1.09, 43.64], [5.87, 4.62, 43.57], [7.91, 0.18, 43.42], [1.88, 8.91, 42.5], [4.33, 7.18, 42.5], [6.0, 2.08, 41.77], [3.42, 3.9, 41.76], [2.81, 0.29, 41.11], [4.0, 9.31, 41.02], [0.65, 0.89, 40.71], [0.63, 8.23, 40.71], [4.13, 2.15, 40.36], [8.83, 1.49, 40.44], [2.16, 9.35, 39.51], [4.63, 7.59, 39.5], [6.35, 2.7, 38.85], [3.89, 4.47, 38.83], [3.62, 1.45, 38.02], [2.41, 7.05, 37.95], [2.35, 3.31, 37.66], [5.8, 0.86, 37.66], [5.75, 4.45, 37.38], [7.99, 0.28, 37.3], [1.79, 8.8, 36.48], [4.26, 7.04, 36.49], [5.99, 2.14, 35.82], [3.52, 3.91, 35.82], [2.8, 0.28, 35.0], [4.02, 9.34, 34.93], [0.62, 0.87, 34.64], [0.62, 8.19, 34.65], [4.13, 2.16, 34.36], [8.81, 1.45, 34.28], [2.16, 9.35, 33.47], [4.63, 7.59, 33.46], [6.35, 2.7, 32.81], [3.89, 4.47, 32.8], [3.65, 1.48, 31.91], [2.34, 7.03, 31.72], [2.34, 3.32, 31.7], [5.81, 0.86, 31.71], [5.74, 4.45, 31.39], [7.9, 0.16, 31.38], [1.61, 8.91, 30.45], [4.35, 7.12, 30.37], [6.11, 2.13, 29.84], [3.53, 4.0, 29.88], [2.69, 0.13, 29.0], [4.1, 9.49, 29.02], [0.59, 0.96, 28.53], [0.71, 8.22, 28.51], [4.03, 1.99, 28.71], [8.94, 1.57, 29.27], [5.49, 0.06, 27.69], [5.07, 7.26, 27.25]], "largest_force_eV_per_A": 0.033}, "run_times": ["structure search with the learned potential PET-MAD and D3 (220 atoms): 519 s on 16 vCPUs (AMD EPYC).", "r²SCAN+rVV10 potentials and edges of a bulk crystal in our DFT code, 2 runs (20 to 40 atoms): 8 to 16 s each on 16 vCPUs (AMD EPYC, Intel Xeon).", "HSE06 band edges of a bulk crystal in our DFT code (40 atoms): 53 s on 16 vCPUs (Intel Xeon).", "HSE06 band edges of a bulk crystal in our DFT code (20 atoms): 29 s on 60 vCPUs (AMD EPYC).", "r²SCAN+rVV10 relaxation of a slab in our DFT code, 5 runs (100 to 220 atoms): 67 to 406 s each on 16 vCPUs (AMD EPYC, Intel Xeon).", "r²SCAN+rVV10 single point of a slab in our DFT code, 5 runs (100 to 220 atoms): 27 to 250 s each on 16 vCPUs (AMD EPYC, Intel Xeon)."]}